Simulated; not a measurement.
{"series": "Pairs of Sr on a site of Zr with a defect on a site of O in monoclinic ZrO2, at the charge +2", "what_changes": "the partner", "about": "These values are gathered from the members' own records, and the series may have further members that aren't given here. A pair of members is compared in the methods that have both. The methods disagree on it if two put it in opposite orders, each by more than any stated margin, and it's otherwise too close to tell if one is within that margin. Signs are counted likewise. A percentage is null where the mean size is within the margin. Agreement between methods doesn't show that they're right.", "quantities": [{"quantity": "the relaxation volume with the Fermi level tied to the conduction band's edge, in Å³", "methods_and_checks": ["Plane-wave PAW DFT, from supercells' stresses, with each method on its own lattice. Against measurements, and as a share of their mean size, HSE06 missed the volumes of 12 dopants in Si, Ge, GaAs and diamond by 20% on average, the pressure shifts of 16 levels in Si, Ge, GaAs and InP by 19%, and the traceless dipoles of 6 defects in Si and diamond by 26%, with every clear sign right. Most of those levels' shifts are largely the band's own. No other host was checked, and so no oxide or nitride."], "members": [{"member": "C on a site of O", "HSE06": 13.3, "DD-r²SCAN": 14.3, "r²SCAN": 14.4}, {"member": "N on a site of O", "HSE06": 14.4, "DD-r²SCAN": 16.7, "r²SCAN": 16.8}], "agreement": {"margin": 0.7, "all methods": {"on_each_member's_sign": {"agree": 2, "disagree": 0}, "on_each_pair's_order": {"agree": 1, "disagree": 0}}, "DD-r²SCAN against HSE06": {"on_each_member's_sign": {"agree": 2, "disagree": 0}, "on_each_pair's_order": {"agree": 1, "disagree": 0}, "mean_difference": 1.65, "mean_absolute_difference_as_percent_of_the_mean_size": 11.9, "mean_absolute_difference_in_changes_between_members_as_percent_of_their_mean_size": 118.2}, "r²SCAN against HSE06": {"on_each_member's_sign": {"agree": 2, "disagree": 0}, "on_each_pair's_order": {"agree": 1, "disagree": 0}, "mean_difference": 1.75, "mean_absolute_difference_as_percent_of_the_mean_size": 12.6, "mean_absolute_difference_in_changes_between_members_as_percent_of_their_mean_size": 118.2}}}]}